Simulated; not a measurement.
{"property": "binding of a point defect to a dislocation", "host": "Ta", "host_structure": "bcc", "dislocation": "1/2⟨111⟩ 71° mixed dislocation", "burgers_vector": "1/2⟨111⟩, 2.84 Å long", "line": "⟨111⟩", "glide_plane": "{110}", "defect": "Bi in place of Ta", "series": ["Substitutes for Ta, and its vacancy, at the 1/2⟨111⟩ 71° mixed dislocation in Ta, by defect", "Bi in place of Ta at the dislocations of Ta, by dislocation", "Substitutional Bi at the 1/2⟨111⟩ 71° mixed dislocation in bcc elements, by host"], "definition": "The defect's energy in the perfect crystal less that at its best place found at the core, each over the same cell without it, so that a positive value means attraction. The defect is defined by the atoms added and removed, and may take any shape.", "cell": "A periodic cell of 414 atoms, 8.5 Å long along the line, has two straight dislocations of opposite sign. Each lies 19 Å from the nearest other, and the cell was strained to cancel its mean normal stresses across the line, which leaves shear stresses of up to 0.2 GPa. One dislocation takes the defect.", "method": "Plane-wave PAW DFT in our DFT code, at 0 K, with no vibrations or spin–orbit coupling. Every run has a cutoff of 330 eV (the middle of its fade, and below the program's default for many elements), with our DFT code's larger frozen core for Ta, and Gaussian smearing of 0.25 eV. PBEsol relaxed the structures, at its own lattice. The values in r²SCAN and RPBE are single points on those, scaled to each one's own volume. Each supercell's energy follows our DFT code's search for lower electronic states, magnetic ones included. The reference is a perfect supercell of 216 atoms with the same length along the line. Forces are under 0.02 eV/Å, with the atoms over 11 Å across the line from the defect held, on a 1×1×2 k-mesh that is shifted by a quarter step. Half-shifted meshes of 2×2×7 and 3×3×7 in the two cells, run from the same moments with no new search, change PBEsol's binding by -0.04 eV, which is added to each method's value. They also decide between places within 0.08 eV.", "search": "At the core the learned potential PET-MAD made 33 relaxations, from unlike sites and from random leaps. DFT relaxed 5 structures: the lowest of those and some sites picked for their strain or bonding. The perfect crystal was searched likewise, with 1 in DFT.", "known_errors": "This kind of calculation narrowly missed its check against measurements. r²SCAN gave 9 of 13 bindings within a factor of 1.5 (median error 18%), while H in Al, N in Fe, O in Ta and Ag in Al were 36 to 70% too weak. Differences between like cases had 13 of 16 signs right, but a median error of 53%, where 50% was allowed. That covers only the hosts Al, Fe, Ni, Cu, Ag, Ta and W. In a test with embedded-atom potentials, this cell bound a vacancy 14% more strongly in W and 15% more strongly in Fe than a cell over twice as wide. In 5 DFT repeats, a line at least half as long again changed the binding by 0.015 eV (3%) on average. In 11 random cases, a search twice as wide and from another seed changed none by over 0.03 eV (3%). On nine bindings in Al, Cu, Mo and W, eight of them in smaller cells, r²SCAN in VASP differed by 0.012 eV (2%) on average, and by at most 0.035 eV (9%). On 27 in Al, Nb and Ta it differed by 0.029 eV (4%) on average, and most for Fe, whose moments differed too: by 0.12 eV (14%) in Ta, and by 0.23 eV in Nb, where our DFT code found no binding. In 58 tests of r²SCAN, PBEsol and RPBE on small cells, these settings gave forces within 0.5% of those at 600 eV with the default cores.", "doubts": ["Some of these results are doubtful; see the notes after them."], "binding_energy_eV": {"PBEsol": 0.4, "r²SCAN": 0.31, "RPBE": 0.43}, "agreement": "All find attraction. They span 0.12 eV, or 32% of their mean size.", "by_place": {"about": "PBEsol's binding at each unlike place that it relaxed, on the relaxations' mesh, plus the finer meshes' change of the best place's binding. So the other rows can be 0.1 eV off.", "columns": ["x from the core's middle (Å)", "y", "the clean site's volume (% over the crystal's)", "nearest atoms", "binding (eV)"], "rows": [[-1.5, 1.9, 9.8, "13 Ta at 2.91–3.57 Å", 0.4], [-4.4, 2.0, 4.0, "13 Ta at 2.88–3.56 Å", 0.15], [-2.6, -12.3, -0.2, "14 Ta at 2.90–3.32 Å", -0.02, "between the dislocations"], [1.2, -0.6, -4.3, "12 Ta at 2.72–3.35 Å", -0.11], [-1.2, -0.6, -4.4, "12 Ta at 2.72–3.34 Å", -0.11]]}, "structures_in_PBEsol": {"about": "Of the main states. Atoms are given in Å from the guest, with z along the line, and at the core y normal to {110}. The crystal's nearest neighbours are 2.84 Å apart. A Löwdin charge depends on its basis, and suits only a comparison of the two places.", "clean_core": {"atoms_unlike_the_crystal's_by_common_neighbour_analysis_in_2.84_ang_of_line": {"other": 4}}, "at_the_core": {"ang_from_the_core's_middle": 2.4, "side": "away from the extra half-plane (stretched)", "clean_site's_Voronoi_volume_percent_over_the_crystal's": 9.8, "nearest_atoms": "13 Ta at 2.91–3.57 Å", "ang_off_its_site": 0.11, "host_atoms_that_moved_over_0.3_bonds": 0, "Lowdin_charge_e": -0.06, "moment_added_to_the_cell_muB": 0.0, "atoms": ["Bi 0.00 0.00 0.00", "Ta -1.44 2.33 0.97", "Ta 0.09 -0.07 2.91", "Ta 1.58 2.27 -0.92", "Ta 0.25 -2.55 -1.41", "Ta -0.10 -0.08 -2.93", "Ta 0.23 -2.58 1.46", "Ta -3.05 0.04 -1.12", "Ta -1.38 2.25 -1.92", "Ta 1.52 2.20 1.98", "Ta -2.24 -2.41 0.53", "Ta 3.20 -0.06 1.19", "Ta -3.00 0.06 1.75", "Ta 3.16 -0.06 -1.68", "Ta 2.66 -2.55 -0.36", "Ta -2.20 -2.42 -2.31"]}, "in_the_perfect_crystal": {"nearest_atoms": "14 Ta at 2.90–3.31 Å", "ang_off_its_site": 0.0, "host_atoms_that_moved_over_0.3_bonds": 0, "Lowdin_charge_e": 0.0, "moment_added_to_the_cell_muB": 0.0, "atoms": ["Bi 0.00 0.00 0.00", "Ta 0.00 0.00 -2.90", "Ta 0.00 0.00 2.90", "Ta -1.39 2.41 0.99", "Ta 1.39 -2.41 -0.99", "Ta -2.78 0.00 -0.98", "Ta 2.78 0.00 0.98", "Ta -1.40 -2.41 0.99", "Ta 1.40 2.41 -0.99", "Ta -1.35 -2.34 -1.90", "Ta 1.35 2.34 1.90", "Ta -1.35 2.34 -1.90", "Ta 1.35 -2.34 1.90", "Ta 2.71 0.00 -1.91", "Ta -2.71 0.00 1.91"]}}, "notes_on_the_results": {"doubts": ["The other methods borrow the main one's correction for the k-mesh. For this guest their difference from it changes between perfect supercells, so their bindings may be a tenth or more off."]}, "run_times": ["PBEsol relaxation of the host alone in the dipole's cell, with a search for lower electronic states, in our DFT code (414 atoms): 94 s on one H200.", "a search of a defect's sites and shapes, with the learned potential PET-MAD, 2 runs (216 to 414 atoms): 86 to 124 s each on 16 vCPUs (AMD EPYC).", "PBEsol relaxation of the defect in the dipole's cell, with a search for lower electronic states, in our DFT code, 5 runs (414 atoms): 80 to 84 s each on one H100.", "PBEsol single point of the host alone in the dipole's cell, on a finer mesh, in our DFT code (414 atoms): 33 s on one H200.", "PBEsol single point of the defect in the dipole's cell, on a finer mesh, in our DFT code (414 atoms): 31 s on one H100.", "r²SCAN single point of the defect in the dipole's cell, with a search for lower electronic states, in our DFT code (414 atoms): 117 s on one H100.", "r²SCAN single point of the host alone in the dipole's cell, with a search for lower electronic states, in our DFT code (414 atoms): 128 s on one H100.", "RPBE single point of the defect in the dipole's cell, with a search for lower electronic states, in our DFT code (414 atoms): 65 s on one H100.", "RPBE single point of the host alone in the dipole's cell, with a search for lower electronic states, in our DFT code (414 atoms): 69 s on one H200.", "PBEsol relaxation of the host alone in the perfect supercell, with a search for lower electronic states, in our DFT code (216 atoms): 680 s on 16 vCPUs (AMD EPYC).", "PBEsol relaxation of the defect in the perfect supercell, with a search for lower electronic states, in our DFT code (216 atoms): 28 s on one H100.", "PBEsol single point of the host alone in the perfect supercell, on a finer mesh, in our DFT code (216 atoms): 20 s on one H200.", "PBEsol single point of the defect in the perfect supercell, on a finer mesh, in our DFT code (216 atoms): 20 s on one H100.", "r²SCAN single point of the defect in the perfect supercell, with a search for lower electronic states, in our DFT code (216 atoms): 42 s on one H100.", "r²SCAN single point of the host alone in the perfect supercell, with a search for lower electronic states, in our DFT code (216 atoms): 1,587 s on 16 vCPUs (AMD EPYC).", "RPBE single point of the defect in the perfect supercell, with a search for lower electronic states, in our DFT code (216 atoms): 42 s on one H100.", "RPBE single point of the host alone in the perfect supercell, with a search for lower electronic states, in our DFT code (216 atoms): 688 s on 16 vCPUs (AMD EPYC)."]}